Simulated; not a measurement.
{"reaction": "NH3 + Si(OCH3)(OSiH3)3 → Si(OH)(OSiH3)3 + CH3NH2", "site": "Si(OCH3)(OSiH3)3 stands for a methoxy group. The surface is silica.", "what": "Exchange. It breaks H–N and C–O, and makes H–O and C–N.", "about": "In area-selective deposition, unwanted growth often starts at a few sites or flaws of the surface that should stay bare. This is one first reaction at such a site, of a precursor, a fragment of one, an inhibitor, a co-reactant or a by-product. The second reactant is a small molecule that stands for one site of a surface, and its other groups only cap the bonds that would go on into the solid. It's free in the gas, so it lacks the solid's stiffness, crowding and neighbouring sites, and a cap that bends round and binds can set a value or a trend. Each molecule is taken as a monomer, though some dimerise, as many of Al's do. The entropies and rates are those of two free molecules, so they don't give a chance of sticking to a surface. The reaction was listed by rule, so the same pair may react faster in another way, and its molecules may never have been made. A complex may be held by a cap, and needn't be the lowest. Formulas show which atoms were joined at the start, and no multiple bonds.", "method": {"program": "PySCF 2.15.1, in Gaussian basis sets with density fitting. Elements beyond Kr have scalar-relativistic core potentials, and lighter ones no relativity.", "search": "The learned potential OrbMol-v2 searched each molecule's shapes, conformers and spins. It sought the path from random guesses with the bonds half made, and by drawing the free molecules together, and followed each saddle down on both sides. Isomers of one complex are taken to interconvert freely.", "structures": "The lowest few forms of each molecule and the lowest path's saddles were relaxed in ωB97X-D3(BJ), in def2-TZVP with def2-SVP on C and H. So were that path's intermediates, and the reactants' complex and the deepest one where the potential binds them by over 34 kJ/mol, in one whole spin. That functional also gave the harmonic vibrations (by finite differences), the dipoles, the Mayer bond orders and the Hirshfeld charges, whose free atoms are spherical, spin-restricted Hartree–Fock ones.", "energies": "Single points on those structures in def2-TZVPD, with no counterpoise correction. ωB97M-V is the main method, and each molecule has the spin that is lowest in it. Open shells are unrestricted, and so is a singlet saddle, pair's complex or molecule with a partly filled d shell, where ωB97X-D3(BJ) finds that lower. Those states were tested for stability only in that functional, from which the others start. The d⁰ molecules of Cr, Ru and Os were tested too, unless a doubt says otherwise, but are taken as open shells only where all four functionals prefer that by 8 kJ/mol or more, since exact exchange favours it. Other singlet molecules are restricted and untested. r²SCAN has no exact exchange, and usually puts barriers too low. Spin–orbit coupling is left out, but for the levels of free O, OH and halogen atoms, which are from separate first-order PBE0 runs in our DFT code.", "CCSD(T)": "On restricted Hartree–Fock orbitals with a frozen core, in def2-TZVPP, plus MP2's change on going to def2-QZVPP. It isn't extrapolated to a complete basis. Transition metals' outer s and p shells, and the d shells of Ga to Br and In to I, are correlated in these valence bases with no counterpoise correction, which overbinds their saddles and complexes (by up to 26 kJ/mol, or 39%, in a few tests in MP2).", "thermal_terms": "Ideal gases at 1 bar, of rigid rotors with unscaled harmonic vibrations, each in one conformer. The entropy of modes under about 100 cm⁻¹ is damped by Grimme's formula. All the methods share these terms.", "rates": "Transition-state theory from the free reactants over each saddle, with Eckart's tunnelling. That is in series with their meeting, as hard spheres 5 Å across, and with the products' parting, by detailed balance with such a meeting (or for a single product, with its falling apart at kT/h). They're forward rates, in the limit of high pressure, with any complex in a steady state. An error of 10 kJ/mol changes one eightfold at 300 °C. The shared entropies' error can be tenfold too, and isn't in the spread."}, "known_errors": ["Against measurements on small molecules, ωB97M-V missed three of our five marks. Its reaction enthalpies are off by 7 kJ/mol on average (8%) in 27 cases with no transition metal, which passed, and by 20 (24%) in 14 with one, which missed. Its 16 rates of abstraction are off threefold on average, which passed. Its 12 other rates are off twentyfold, and their changes between like cases by 106%, which missed. The worst are its only two of transition metals: Ti(NMe2)4 with NH3 is ten million times too slow, for no known reason, and Fe(CO)4 with H2, which changes spin, 20,000 times too fast. Its 20 activation energies are off by 7 kJ/mol (42%), which missed. In that order CCSD(T), which lacks that Ti case, is off by 6%, 16%, elevenfold, eightfold and 21%. Four more cases have no calculated rate. Nearly all the rates are of silanes and germanes, and none is of Mo, W, Ru, Rh or Ir, nor of an exchange between centres, a silylation, an addition to an oxo or a transfer of O.", "In 47 random cases with a rate, most of them small, a separate search from other random starts gave one over ten times higher in 1 (2%), by 300,000 times, and over ten times lower in 2.", "DFT refines only the potential's lowest saddle for a stage, unless that fails. ", "No site's model was checked against a measurement on a surface. So a small difference between two sites may be chance."], "molecules": {"NH3": {"spin": "singlet", "reacting_bonds": ["H–N 1.01 Å, order 1.00"], "dipole_D": 1.7, "symmetry_number": 3}, "Si(OCH3)(OSiH3)3": {"spin": "singlet", "reacting_bonds": ["C–O 1.42 Å, order 0.87"], "charges_e": ["C -0.02"], "dipole_D": 1.13, "symmetry_number": 1}, "Si(OH)(OSiH3)3": {"spin": "singlet", "reacting_bonds": ["H–O 0.96 Å, order 0.93"], "dipole_D": 0.85, "symmetry_number": 1}, "CH3NH2": {"spin": "singlet", "reacting_bonds": ["C–N 1.46 Å, order 1.05"], "charges_e": ["C -0.08"], "dipole_D": 1.41, "symmetry_number": 1}}, "reaction_enthalpy_at_298_K_kJ_mol": {"ωB97M-V": -8.5, "PW6B95-D3(BJ)": -7.9, "PBE0-D3(BJ)": -10.5, "r²SCAN-D4": -7.8, "CCSD(T)": -10.2, "range": "2.7 kJ/mol, 30% of their mean size", "signs": "agree"}, "of_which_zero_point_kJ_mol": 3.0, "reaction_entropy_at_298_K_J_mol_K": 14.7, "ωB97M-V_reaction_free_energy_at_1_bar_kJ_mol": {"100 °C": -14.5, "200 °C": -16.7, "300 °C": -19.1, "400 °C": -21.5}, "paths": [{"whole_spin": "singlet", "tries": 224, "path": "The lowest found. A lower one may exist.", "stages": [{"saddle_between": "the reactants' complex and the products' complex, by descents on the potential, whose saddle is like this one", "imaginary_mode_cm-1": "699i", "enthalpy_over_the_free_reactants_at_298_K_kJ_mol": {"ωB97M-V": 285.7, "PW6B95-D3(BJ)": 282.7, "PBE0-D3(BJ)": 282.0, "r²SCAN-D4": 261.9, "range": "23.8 kJ/mol, 9% of their mean size", "signs": "agree"}, "of_which_zero_point_kJ_mol": 6.0, "entropy_at_298_K_J_mol_K": -163.9, "parting": ["H–N 1.01 Å, order 0.98", "C–O 2.04 Å, order 0.37"], "forming": ["H–O 2.18 Å, order 0.00", "C–N 2.09 Å, order 0.40"], "charge_on_the_first_reactants_atoms_e": 0.24, "structure_Å": "N 0.00 0.00 0.00; H -0.48 0.17 -0.88; H 0.23 -0.99 0.03; H -0.55 0.28 0.81; C 1.81 0.98 -0.39; H 1.81 1.00 0.71; H 2.79 0.69 -0.78; H 1.40 1.88 -0.85; O 1.34 -0.10 -2.06; Si 1.98 -1.54 -2.11; O 3.59 -1.56 -1.77; Si 4.88 -2.05 -2.66; H 4.87 -3.52 -2.85; H 6.11 -1.65 -1.94; H 4.87 -1.39 -4.00; O 1.81 -2.28 -3.56; Si 1.15 -1.72 -4.96; H -0.29 -1.40 -4.78; H 1.28 -2.79 -5.98; H 1.86 -0.50 -5.43; O 1.28 -2.55 -0.98; Si 1.30 -4.19 -0.89; H 0.27 -4.77 -1.78; H 0.99 -4.56 0.52; H 2.63 -4.72 -1.26"}], "lowest_complexes_found": [{"what": "the products' complex", "enthalpy_over_the_free_reactants_at_298_K_kJ_mol": {"ωB97M-V": -50.8, "PW6B95-D3(BJ)": -50.4, "PBE0-D3(BJ)": -57.1, "r²SCAN-D4": -54.1, "range": "6.7 kJ/mol, 13% of their mean size", "signs": "agree"}, "entropy_at_298_K_J_mol_K": -155.7, "parting": ["H–N 1.76 Å, order 0.12", "C–O 3.40 Å, order 0.00"], "forming": ["H–O 1.00 Å, order 0.86", "C–N 1.47 Å, order 1.02"], "charge_on_the_first_reactants_atoms_e": 0.2}]}], "rates": {"°C": [100, 200, 300, 400], "log10_rate_constant_cm3_per_molecule_and_s": {"ωB97M-V": [-54.8, -46.1, -40.5, -36.4], "PW6B95-D3(BJ)": [-54.4, -45.8, -40.2, -36.2], "PBE0-D3(BJ)": [-54.3, -45.7, -40.1, -36.1], "r²SCAN-D4": [-51.5, -43.5, -38.3, -34.6], "range": [3.3, 2.6, 2.2, 1.8]}, "ωB97M-V_log10_chance_per_collision": [-45.5, -36.9, -31.3, -27.3], "ωB97M-V_limited_at_300_°C_by": "a saddle", "ωB97M-V_tunnelling_factor_at_the_highest_saddle": [1.4, 1.2, 1.1, 1.1]}, "run_times": ["search over shapes, conformers and spins, with the learned potential OrbMol-v2, 4 runs (4 to 21 atoms): 12 to 102 s each on 4 vCPUs (AMD EPYC).", "ωB97X-D3(BJ) relaxations and vibrations, and single points in four functionals, in PySCF, 2 runs (4 to 7 atoms): 16 to 34 s each on 4 vCPUs (AMD EPYC, Intel Xeon).", "ωB97X-D3(BJ) relaxations and vibrations, and single points in four functionals, in PySCF, 2 runs (18 to 21 atoms): 841 to 1,387 s each on 16 vCPUs (AMD EPYC).", "search for a reaction's path, with the learned potential OrbMol-v2, 2 runs (25 atoms): 1,231 to 1,320 s each on 16 vCPUs (AMD EPYC).", "ωB97X-D3(BJ) saddle search and vibrations, and single points in four functionals, in PySCF (25 atoms): 2,324 s on 16 vCPUs (AMD EPYC).", "ωB97X-D3(BJ) relaxation of a complex, its vibrations, and single points in four functionals, in PySCF (25 atoms): 2,574 s on 16 vCPUs (AMD EPYC).", "CCSD(T) in a triple-zeta basis, and MP2 in that and a quadruple-zeta one, in PySCF, 2 runs (4 to 7 atoms): 8 to 26 s each on 4 vCPUs (AMD EPYC).", "CCSD(T) in a triple-zeta basis, and MP2 in that and a quadruple-zeta one, in PySCF, 2 runs (18 to 21 atoms): 2,773 to 4,379 s each on 32 vCPUs (AMD EPYC, Intel Xeon)."]}